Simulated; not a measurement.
{"property": "nucleation of a metal on a surface: a small cluster, flat against heaped", "metal": "Ta", "atoms": 3, "substrate": "bare TaC(100)", "series": ["Ta clusters on bare TaC(100), by the number of atoms", "Clusters of 3 atoms on bare TaC(100), by the metal", "Clusters of 3 Ta atoms, by the substrate"], "slab": "The slab was cut from the bulk crystal, with 4 atomic layers. The lowest 2 are held at the bulk's places. Its cell has 104 atoms. ", "method": "Plane-wave PAW DFT, with a dipole correction, a 3×3 k-mesh and 0.15 eV of Gaussian smearing, from which the energies are extrapolated to none. r²SCAN+rVV10 (cutoff 450 eV) chose the structures. RPBE (420 eV) and PBEsol (420 eV) relaxed those again wherever they give a value, with no wider search. All are on r²SCAN+rVV10's lattice. In the DFT code each final energy had a search for lower electronic states with collinear spins, which doesn't try every magnetic order. There is no spin–orbit, zero-point or thermal term, and no vibrations were calculated. The free atom is in each method's lowest state, which needn't be the real atom's.", "search": "The learned potentials PET-MAD-S v1.6.0 and PET-OMat-S v1.0.0 (with D3) and a third one relaxed 370 random, grown and altered starts, and any that split or came within 4.3 Å of its periodic image was dropped. r²SCAN+rVV10 at 450 eV on a 2×2 k-mesh shifted off Γ began to relax 14 of their low structures, and went on with 4, of which 2 had the full settings. A potential also chose some of the relaxations' steps, but every structure here ends on DFT's own forces (at most 0.06 eV/Å, or 0.08 in the other relaxed methods).", "definitions": "A cluster is heaped if an atom sits on top of others, or stands over 1.2 Å above one and clearly further from the slab, so an upright one counts. Any other is called flat, and can be tilted, puckered or even three-dimensional. Either may be a saddle. One under which a bond of the slab has parted counts apart, as reacted. Reactions, alloying and defects weren't searched for. But for their difference, the energies are of the lower of flat and heaped, and a positive binding is a gain.", "known_errors": "This method missed our own marks against measurements. In r²SCAN+rVV10, dimers' binding on metals had a median error of 47% (0.09 eV; always guessing the measured median gives 34%), too strong in 6 of 14, with the right sign in 10 of 11 changes over 0.1 eV. Lone atoms' binding, nearly all on metals, had a median error of 26% (0.53 eV; always guessing the measured median gives 15%), too strong in 21 of 26, with the right sign in 48 of 62 changes over 0.1 eV. Whether the flat cluster of six is the lower gave the observed wetting in 50 of 59 pairs, and wrongly said 'wets' in 9 and 'does not wet' in 0, while guessing that metals alone are wetted gets 50. No nitride, silica or passivated face was among these. A search of twice the effort from another seed, on 25 random pairs of this sort, ended over 0.1 eV lower for 8 of 129 structures and as much higher for 1 (by at most 1.2 eV, or 11% of that one's binding against free atoms). It found 6 forms that the first hadn't, and missed 3. With a denser mesh (and a metal one layer thicker) or a wider sheet, the binding per atom of 12 clusters of four against free atoms moved by at most 0.09 eV (2%). Heaped less flat moved by at most 0.11 eV (10% of its mean size), but for one case whose new search missed the lowest heap, by 2.0 eV.", "doubts": ["Some of these results are doubtful; see the notes after them."], "energies_eV": {"binding per atom, against lone adatoms": {"r²SCAN+rVV10": 1.18, "RPBE": 1.19, "PBEsol": 1.32}, "binding of the last atom, against a lone adatom": {"r²SCAN+rVV10": 1.66, "RPBE": 1.62, "PBEsol": 1.78}, "energy per atom over the bulk metal": {"r²SCAN+rVV10": 1.9, "RPBE": 1.8, "PBEsol": 1.83}, "binding per atom, against free atoms": {"r²SCAN+rVV10": 6.41, "RPBE": 5.68, "PBEsol": 7.1}}, "agreement_on_the_sign": {"binding per atom, against lone adatoms": "all 3 methods agree"}, "forms_not_found": {"heaped": "Of the heaped structures that r²SCAN+rVV10 followed, 1 became flat."}, "reacted_over_the_lowest_intact_in_r²SCAN+rVV10_eV": -0.2, "structures_in_r²SCAN+rVV10": {"surface_cell_ang": [[11.35, 0.0], [0.0, 11.35]], "flat": {"shape": "planar", "raised_atoms": 0, "distances_between_neighbours_ang": [2.57, 2.57, 3.05], "each_atom's_nearest_in_the_slab_ang": ["C 2.11", "C 2.03", "C 2.12"], "heights_over_the_clean_slab's_highest_atom_but_H_ang": [2.03, 1.92, 2.03], "largest_move_of_a_slab_atom_but_H_ang": 0.14, "bader_charge_e": 1.02, "atoms'_Hirshfeld_moments_muB": [0.3, 0.3, 0.3], "moment_of_the_cell_muB": 0.9, "work_function_eV": 3.56, "binding_within_the_cluster_lifted_off_and_frozen_eV": 7.9, "binding_of_that_frozen_cluster_to_the_slab_eV": 11.32, "distance_to_its_periodic_image_ang": 8.4, "atoms_from_its_middle_ang": ["Ta -0.96 1.36 0.04", "Ta 1.35 0.26 -0.07", "Ta -0.39 -1.63 0.03"], "nearest_slab_atoms_ang": ["C 1.50 0.29 -2.09", "C -1.16 2.03 -1.96", "C -0.30 -2.33 -1.96", "Ta -0.78 -0.16 -2.17", "Ta 1.95 -1.95 -2.05", "Ta 1.06 2.54 -2.05", "Ta 3.73 0.74 -2.13", "Ta -2.52 -2.80 -2.13", "Ta -3.39 1.60 -2.12"]}, "reacted": {"shape": "planar", "distances_between_neighbours_ang": [2.65, 2.65, 3.06], "each_atom's_nearest_in_the_slab_ang": ["C 2.03, C 2.10", "C 2.03, C 2.11", "C 2.06"], "heights_over_the_clean_slab's_highest_atom_but_H_ang": [1.97, 1.97, 1.96], "slab_bonds_parted": {"C–Ta": 2}, "largest_move_of_a_slab_atom_but_H_ang": 1.7, "bader_charge_e": 1.93, "atoms'_Hirshfeld_moments_muB": [0.3, -0.1, 0.0], "moment_of_the_cell_muB": 0.3, "work_function_eV": 3.56, "distance_to_its_periodic_image_ang": 8.4, "atoms_from_its_middle_ang": ["Ta 0.39 1.64 0.00", "Ta 1.02 -1.35 0.01", "Ta -1.41 -0.29 -0.01"], "nearest_slab_atoms_ang": ["C 1.92 0.40 -0.47", "C -1.66 -0.35 -2.05", "C 0.10 2.28 -1.98", "C 0.99 -2.11 -1.97", "Ta 0.46 0.07 -2.19", "Ta 2.30 2.80 -2.06", "Ta 3.22 -1.75 -2.06", "Ta -2.14 1.88 -2.06", "Ta -1.24 -2.61 -2.06", "Ta -3.86 -0.82 -2.10"]}}, "lone_adatom": {"binding_against_the_free_atom_eV": {"r²SCAN+rVV10": 5.23, "RPBE": 4.49, "PBEsol": 5.78}, "in_r²SCAN+rVV10": {"each_atom's_nearest_in_the_slab_ang": ["C 1.92"], "heights_over_the_clean_slab's_highest_atom_but_H_ang": [1.8], "largest_move_of_a_slab_atom_but_H_ang": 0.13, "bader_charge_e": 0.35, "atoms'_Hirshfeld_moments_muB": [0.0], "moment_of_the_cell_muB": 0.0, "work_function_eV": 3.26}}, "free_atom's_unpaired_electrons": {"r²SCAN+rVV10": 3.0, "RPBE": 3.0, "PBEsol": 3.0}, "bulk_metal_cohesive_energy_eV": {"r²SCAN+rVV10": 8.31, "RPBE": 7.48, "PBEsol": 8.93}, "clean_slab_in_r²SCAN+rVV10": {"work_function_eV": 3.57}, "other_runs": "Those of the lone adatom, the clean slab and the other references are in this pair's record of two atoms, and each smaller cluster's in its own.", "notes_on_the_results": {"doubts": ["The lone adatom is only metastable. A separate search, in another cell, found one that stretches or opens a bond of the surface, and is more strongly bound by 0.16 eV in RPBE (4% of its binding).", "With 3 Ta a reacted structure lies lower in r²SCAN+rVV10, so the intact ones that the energies use are only metastable."]}, "run_times": ["relaxations with a learned potential, and not DFT, 3 runs (107 atoms): 1 to 12 s each on one shared H100.", "search for a cluster's structures on the learned potential PET-MAD-S v1.6.0 (107 atoms): 256 s on 8 vCPUs (Intel Xeon).", "search for a cluster's structures on the learned potential PET-OMat-S v1.0.0 (107 atoms): 325 s on 8 vCPUs (AMD EPYC).", "r²SCAN+rVV10 points of a first look at a cluster, in the DFT code, 6 runs (107 atoms): 168 to 314 s each on 8 vCPUs (AMD EPYC 9755, Intel Xeon).", "r²SCAN+rVV10 points of a first look at a cluster (first steps chosen on PET-MAD-S v1.6.0, corrected to them), in the DFT code, 3 runs (107 atoms): 207 to 341 s each on 8 vCPUs (AMD EPYC 9755, Intel Xeon).", "r²SCAN+rVV10 points of a first look at a cluster (first steps chosen on PET-OMat-S v1.0.0, corrected to them), in the DFT code, 5 runs (107 atoms): 249 to 823 s each on 8 vCPUs (AMD EPYC, AMD EPYC 9755, Intel Xeon).", "r²SCAN+rVV10 points that relax a cluster (first steps chosen on PET-OMat-S v1.0.0, corrected to them), in the DFT code, 2 runs (107 atoms): 243 to 877 s each on 8 vCPUs (AMD EPYC 9755, Intel Xeon).", "r²SCAN+rVV10 points that relax a cluster (first steps chosen on PET-MAD-S v1.6.0, corrected to them), in the DFT code, 2 runs (107 atoms): 170 to 483 s each on 8 vCPUs (AMD EPYC 9755, Intel Xeon).", "r²SCAN+rVV10 points that relax a cluster, with the search for lower states (first steps chosen on PET-MAD-S v1.6.0, corrected to them), in the DFT code, 2 runs (107 atoms): 3,641 to 6,207 s each on 32 vCPUs (AMD EPYC 9755).", "r²SCAN+rVV10 points that relax a cluster, with the search for lower states, in the DFT code (107 atoms): 6,041 s on 32 vCPUs (AMD EPYC).", "RPBE points that relax a cluster, with the search for lower states (first steps chosen on PET-MAD-S v1.6.0, corrected to them), in the DFT code (107 atoms): 3,633 s on 32 vCPUs (AMD EPYC).", "PBEsol points that relax a cluster, with the search for lower states (first steps chosen on PET-MAD-S v1.6.0, corrected to them), in the DFT code (107 atoms): 499 s on 32 vCPUs (AMD EPYC).", "r²SCAN+rVV10 single points of a cluster lifted off its slab, with the search for lower states, in the DFT code (3 atoms): 270 s on 8 vCPUs (AMD EPYC)."]}